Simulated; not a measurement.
{"material": "I4₁/amd YSi₂(001) on I-42m Ag₂ZnSnS₄(001)", "family": "metals on semiconductors and insulators", "design": {"substrate": "Ag2ZnSnS4", "film": "YSi2", "fit": 1}, "method": "One abrupt interface between two stoichiometric slabs in vacuum, at 0 K, with the film strained to the substrate. Indices are on the axes of each space group's standard setting. Each crystal was relaxed beforehand in r²SCAN+rVV10 in VASP. The learned potential PET-MAD ranked its faces and endings, and with D3 chose the arrangement, and but for magnetic metals and some other magnets set the film's thinning and inner displacements and each slab's far face, which DFT holds as they are. r²SCAN+rVV10 in our DFT code (PAW, 480 eV, dipole correction) relaxed up to 6 Å on each side of the interface, and the same atoms of each slab alone, for up to three pairs of endings. The values are those of the pair with the highest work of separation less the cost of its two cuts, which is the potential's less what the bare slabs gain in DFT. Band edges are those of the unstrained bulk crystals in HSE06, plus any spin–orbit shift from r²SCAN in VASP, lined up by the atoms' potentials in each slab's middle, and followed to the interface along any field there.", "check_against_measurements": {"summary": "The barriers were compared with published measurements on 249 pairs, whatever face was measured and with a pair's two barriers related by its measured gap, and were 0.45 eV off for electrons and 0.53 for holes (root mean square), with the largest misses on wide gaps. Their differences between two substrates under one metal beat predicting none, though for electrons only narrowly without the gaps of over 5 eV, but those between two metals on one substrate didn't: they were 0.44 eV off against 0.38, though 70% of those measured at 0.2 eV or more had the right sign. The works were compared with those of 62 pairs, mostly from liquid drops on ceramics or glass and then raised by 28% (the median by which the solid metals' calculated surface energies exceed their liquids' measured surface tensions), and were 0.76 J/m² too high on average, most of all on nitrides, SiC and diamond, and their differences were worse than predicting none (1.04 against 0.54 J/m²). The dipole is unchecked. Where two metals' barriers were calculated to differ by 0.65 eV or more, the measured difference was typically a third of that, so a ranking of metals is the calculation's, and may not hold in real contacts. The 25 electron barriers that were calculated at 0.6 eV or less, with 1.5 eV or more for holes, were 0.5 eV too low on average. About a fifth of the library was added after this comparison: most of its magnets, ordered alloys and semimetals, every crystal of over 24 atoms, and those with Pr, Nd or a noble gas. Eleven electron barriers with those metals, seven of them Cr's, were then 0.77 eV off, or 0.43 without Cr on BN, which was 2.2 eV too low. Three more were stopped unfinished.", "properties": {"electron barrier": {"bar": "missed, with an error in a change of substrate of 0.63 eV, against a bar of 0.40 and 1.31 for predicting no change", "least_change_taken_as_resolved": "0.65 eV"}, "hole barrier": {"bar": "missed, with an error in a change of substrate of 0.80 eV, against a bar of 0.40 and 1.71 for predicting no change", "least_change_taken_as_resolved": "0.8 eV"}}, "failed": {"a barrier's change between two metals on one substrate": "an error of 0.44 eV, against a bar of 0.40 and 0.38 for predicting no change", "work of separation": "an error in a change of 1.04 J/m², against a bar of 0.45 and 0.54 for predicting no change"}}, "warnings": ["Nothing tests how far the two crystals would react in time, or whether this interface could be grown. Other faces, endings or oxygen contents can give very different values."], "caution": "Some of these results are doubtful; see the notes after them.", "substrate": {"formula": "Ag2ZnSnS4", "space_group": "I-42m", "lattice_lengths_A": [5.451, 5.451, 12.152], "face": "(001)", "cells_in_the_ending": 1, "outer_planes_before_relaxing": "Ag, S₂ at 1.6 Å (the cut goes through a plane of Ag₂, and leaves it partly filled, with Ag)", "on_the_relaxed_bare_face": "each element's outermost atom lies at a depth of 0.0 Å for Ag, 0.4 Å for S, 1.8 Å for Zn and 1.9 Å for Sn", "hse06_gap_eV": 1.32, "r2scan_rvv10_gap_without_spin_orbit_coupling_eV": 0.64, "spin_orbit_coupling_included": true, "bare_ionisation_energy_eV": 5.62, "bare_electron_affinity_eV": 4.3}, "film": {"formula": "YSi2", "space_group": "I4_1/amd", "lattice_lengths_A": [3.953, 3.953, 14.593], "face": "(001)", "cells_in_the_ending": 1, "outer_planes_before_relaxing": "Si, Y at 1.2 Å, Si at 2.4 Å", "on_the_relaxed_bare_face": "each element's outermost atom lies at a depth of 0.0 Å for Si and 1.2 Å for Y", "note": "The lattice lengths are the unstrained crystal's, and the bare levels the strained film's.", "bare_work_function_eV": 4.54}, "fit": "2 cells of YSi₂(001) on 1 of Ag₂ZnSnS₄(001), with [110] along [100], in 29.7 Å² and 56 atoms; the film is strained by −2.5% and −2.5% in the plane and +3.4% along its normal", "values": {"electron_barrier_eV": 0.57, "hole_barrier_eV": 0.75, "work_of_separation_J_per_m2": 1.08, "shortest_distance_across_A": 2.47, "interface_dipole_eV": -0.33}, "standard_errors": {}, "definitions": {"electron_barrier_eV": "The substrate's conduction edge less the Fermi level.", "hole_barrier_eV": "The Fermi level less the substrate's valence edge.", "work_of_separation_J_per_m2": "The energy to part the interface into two relaxed slabs, with the film still strained.", "shortest_distance_across_A": "The shortest distance between an atom of the substrate and one of the film.", "interface_dipole_eV": "How far joining raises the film's levels against the substrate's, from where a common vacuum level puts them."}, "search": ["the learned potential PET-MAD, with D3's dispersion, relaxed 32 placings, and has a work of separation of 1.10 J/m² for this one", "Ag₂ZnSnS₄ ends, before relaxing and in one cell of its face, in Ag, S₂ at 1.6 Å (the cut goes through a plane of Ag₂, and leaves it partly filled, with Ag)", "YSi₂ ends, before relaxing and in one cell of its face, in Si, Y at 1.2 Å, Si at 2.4 Å"], "other_endings": [], "bonding": "shortest distance across 2.47 Å (Si–Ag, the film's atom first); contacts within 1.17 times their covalent radii and 0.7 Å of both atoms' shortest: Si–Ag 6.7 per nm² at 2.47 Å", "structure": {"cell_A": [[5.451, 0.0, 0.0], [0.0, 5.451, 0.0], [0.0, 0.0, 51.2]], "symbols": "Ag S S Zn Sn S S Ag Ag S S Zn Sn S S Ag Ag S S Zn Sn S S Ag Ag S S Zn Sn S S Ag Si Y Si Si Y Si Si Y Si Si Y Si Si Y Si Si Y Si Si Y Si Si Y Si", "substrate_atoms": 32, "positions_from_the_learned_potential_A": [[2.72, 0.0, 6.9], [1.13, 1.62, 7.31], [4.31, 3.84, 7.31], [2.72, 2.73, 8.7], [5.45, 0.0, 8.76], [4.03, 1.4, 10.14], [1.42, 4.07, 10.14], [0.0, 2.73, 11.79], [2.73, 0.0, 11.79], [4.12, 4.12, 13.43], [1.33, 1.33, 13.43], [0.0, 0.0, 14.82], [2.73, 2.73, 14.82], [1.33, 4.12, 16.22], [4.12, 1.33, 16.22], [2.73, 0.0, 17.86], [0.0, 2.73, 17.86], [1.4, 1.4, 19.5], [4.05, 4.05, 19.5], [2.73, 2.73, 20.9], [0.0, 0.0, 20.9], [4.05, 1.4, 22.3], [1.4, 4.05, 22.3], [0.0, 2.73, 23.94], [2.73, 0.0, 23.94], [4.14, 4.12, 25.58], [1.32, 1.34, 25.58], [0.0, 0.0, 27.0], [2.73, 2.73, 26.98], [1.47, 4.25, 28.38], [4.0, 1.22, 28.38], [0.01, 2.74, 29.7], [2.74, 0.01, 44.3], [0.02, 0.01, 43.17], [2.74, 0.0, 42.0], [4.1, 1.37, 40.69], [4.1, 4.1, 39.49], [4.1, 1.37, 38.35], [0.01, 0.01, 37.02], [2.74, 0.01, 35.88], [0.01, 0.01, 34.67], [4.09, 4.11, 33.38], [4.12, 1.39, 32.17], [4.0, 4.18, 31.08], [0.01, 2.73, 44.3], [2.74, 2.73, 43.17], [0.02, 2.73, 42.0], [1.37, 4.1, 40.69], [1.37, 1.37, 39.49], [1.38, 4.1, 38.35], [2.74, 2.73, 37.02], [0.01, 2.73, 35.88], [2.74, 2.73, 34.67], [1.37, 1.37, 33.38], [1.35, 4.07, 32.18], [1.45, 1.28, 31.08]], "relaxed_positions_A": [[2.72, 0.0, 6.9], [1.13, 1.62, 7.31], [4.31, 3.84, 7.31], [2.72, 2.73, 8.7], [5.45, 0.0, 8.76], [4.03, 1.4, 10.14], [1.42, 4.07, 10.14], [0.0, 2.73, 11.79], [2.73, 0.0, 11.79], [4.12, 4.12, 13.43], [1.33, 1.33, 13.43], [0.0, 0.0, 14.82], [2.73, 2.73, 14.82], [1.33, 4.12, 16.22], [4.12, 1.33, 16.22], [2.73, 0.0, 17.86], [0.0, 2.73, 17.86], [1.4, 1.4, 19.5], [4.05, 4.05, 19.5], [2.73, 2.73, 20.9], [0.0, 0.0, 20.9], [4.05, 1.4, 22.3], [1.4, 4.05, 22.3], [0.0, 2.73, 23.94], [2.73, 0.0, 23.94], [4.14, 4.12, 25.58], [1.32, 1.34, 25.58], [0.0, 0.0, 26.99], [2.73, 2.73, 26.97], [1.48, 4.26, 28.38], [3.98, 1.21, 28.38], [0.01, 2.73, 29.67], [2.74, 0.0, 44.37], [0.01, 0.0, 43.24], [2.74, 0.0, 42.07], [4.1, 1.37, 40.76], [4.1, 4.1, 39.56], [4.1, 1.37, 38.42], [0.01, 0.01, 37.09], [2.73, 0.01, 35.88], [0.01, 0.01, 34.68], [4.1, 4.09, 33.37], [4.1, 1.38, 32.19], [4.01, 4.18, 31.04], [0.01, 2.73, 44.37], [2.74, 2.73, 43.24], [0.02, 2.73, 42.07], [1.37, 4.1, 40.76], [1.37, 1.37, 39.56], [1.37, 4.1, 38.42], [2.73, 2.73, 37.09], [0.01, 2.73, 35.89], [2.73, 2.73, 34.67], [1.36, 1.38, 33.37], [1.37, 4.09, 32.19], [1.45, 1.29, 31.04]], "largest_force_eV_per_A": 0.015}, "notes_on_the_results": {"known_limit": "Against measurements of liquid metals on crystals with a gap, this method's works of separation did worse than predicting no change. They are those of ideal, clean faces, and can be many times the measured ones, above all on diamond, SiC and nitrides. Our DFT code often warns that a k-mesh, which is shifted off Γ, lacks the crystal's symmetry. For 107 bulk crystals with that warning, the HSE06 gaps were within 0.1 eV of VASP's. Its effect on the slabs is untested. ", "warnings": ["Ag₂ZnSnS₄'s bare levels, and so the dipole, are those of its partly filled plane, and may be far from a real surface's. So may the line-up, where the crystals hardly bond."]}, "run_times": ["structure search with the learned potential PET-MAD and D3 (56 atoms): 156 s on 16 vCPUs (AMD EPYC).", "r²SCAN+rVV10 potentials and edges of a bulk crystal in our DFT code (8 atoms): 5 s on 16 vCPUs (AMD EPYC).", "HSE06 band edges of a bulk crystal in our DFT code (8 atoms): 12 s on 16 vCPUs (AMD EPYC).", "r²SCAN+rVV10 relaxation of a slab in our DFT code, 3 runs (24 to 56 atoms): 25 to 131 s each on 16 vCPUs (AMD EPYC, Intel Xeon).", "r²SCAN+rVV10 single point of a slab in our DFT code, 3 runs (24 to 56 atoms): 17 to 96 s each on 16 vCPUs (AMD EPYC)."]}